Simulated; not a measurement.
{"material": "I4/mcm Ta₂Ni(211) on R-3m B₆P(10-11)", "family": "metals on semiconductors and insulators", "design": {"substrate": "B6P", "film": "Ta2Ni", "fit": 1}, "method": "One abrupt interface between two stoichiometric slabs in vacuum, at 0 K, with the film strained to the substrate. Indices are on the axes of each space group's standard setting. Each crystal was relaxed beforehand in r²SCAN+rVV10 in VASP. The learned potential PET-MAD ranked its faces and endings, and with D3 chose the arrangement, and but for magnetic metals and some other magnets set the film's thinning and inner displacements and each slab's far face, which DFT holds as they are. r²SCAN+rVV10 in our DFT code (PAW, 480 eV, dipole correction) relaxed up to 6 Å on each side of the interface, and the same atoms of each slab alone, for up to three pairs of endings. The values are those of the pair with the highest work of separation less the cost of its two cuts, which is the potential's less what the bare slabs gain in DFT. Band edges are those of the unstrained bulk crystals in HSE06, plus any spin–orbit shift from r²SCAN in VASP, lined up by the atoms' potentials in each slab's middle, and followed to the interface along any field there.", "check_against_measurements": {"summary": "The barriers were compared with published measurements on 249 pairs, whatever face was measured and with a pair's two barriers related by its measured gap, and were 0.45 eV off for electrons and 0.53 for holes (root mean square), with the largest misses on wide gaps. Their differences between two substrates under one metal beat predicting none, though for electrons only narrowly without the gaps of over 5 eV, but those between two metals on one substrate didn't: they were 0.44 eV off against 0.38, though 70% of those measured at 0.2 eV or more had the right sign. The works were compared with those of 62 pairs, mostly from liquid drops on ceramics or glass and then raised by 28% (the median by which the solid metals' calculated surface energies exceed their liquids' measured surface tensions), and were 0.76 J/m² too high on average, most of all on nitrides, SiC and diamond, and their differences were worse than predicting none (1.04 against 0.54 J/m²). The dipole is unchecked. Where two metals' barriers were calculated to differ by 0.65 eV or more, the measured difference was typically a third of that, so a ranking of metals is the calculation's, and may not hold in real contacts. The 25 electron barriers that were calculated at 0.6 eV or less, with 1.5 eV or more for holes, were 0.5 eV too low on average. About a fifth of the library was added after this comparison: most of its magnets, ordered alloys and semimetals, every crystal of over 24 atoms, and those with Pr, Nd or a noble gas. Eleven electron barriers with those metals, seven of them Cr's, were then 0.77 eV off, or 0.43 without Cr on BN, which was 2.2 eV too low. Three more were stopped unfinished.", "properties": {"electron barrier": {"bar": "missed, with an error in a change of substrate of 0.63 eV, against a bar of 0.40 and 1.31 for predicting no change", "least_change_taken_as_resolved": "0.65 eV"}, "hole barrier": {"bar": "missed, with an error in a change of substrate of 0.80 eV, against a bar of 0.40 and 1.71 for predicting no change", "least_change_taken_as_resolved": "0.8 eV"}}, "failed": {"a barrier's change between two metals on one substrate": "an error of 0.44 eV, against a bar of 0.40 and 0.38 for predicting no change", "work of separation": "an error in a change of 1.04 J/m², against a bar of 0.45 and 0.54 for predicting no change"}}, "known_limit": "Against measurements of liquid metals on crystals with a gap, this method's works of separation did worse than predicting no change. They are those of ideal, clean faces, and can be many times the measured ones, above all on diamond, SiC and nitrides.", "warnings": ["Nothing tests how far the two crystals would react in time, or whether this interface could be grown. Other faces, endings or oxygen contents can give very different values."], "caution": "Some of these results are doubtful; see the notes after them.", "substrate": {"formula": "B6P", "space_group": "R-3m", "lattice_lengths_A": [5.972, 5.972, 11.814], "face": "(10-11)", "cells_in_the_ending": 1, "outer_planes_before_relaxing": "P, B₂ at 0.5 Å, B₂ at 1.0 Å, B₄ at 1.9 Å", "on_the_relaxed_bare_face": "each element's outermost atom lies at a depth of 0.0 Å for P and 0.7 Å for B", "hse06_gap_eV": 3.2, "r2scan_rvv10_gap_without_spin_orbit_coupling_eV": 2.64, "spin_orbit_coupling_included": false, "bare_ionisation_energy_eV": 7.27, "bare_electron_affinity_eV": 4.07}, "film": {"formula": "Ta2Ni", "space_group": "I4/mcm", "lattice_lengths_A": [6.167, 6.167, 4.831], "face": "(211)", "cells_in_the_ending": 1, "outer_planes_before_relaxing": "TaNi, Ta₂ at 0.6 Å, TaNi at 1.1 Å, TaNi at 2.5 Å", "on_the_relaxed_bare_face": "each element's outermost atom lies at a depth of 0.0 Å for Ni and 0.4 Å for Ta", "note": "The lattice lengths are the unstrained crystal's, and the bare levels the strained film's.", "bare_work_function_eV": 4.54}, "fit": "2 cells of Ta₂Ni(211) on 3 of B₆P(10-11), with [11-3] along [10-1-2], in 77.0 Å² and 228 atoms; the film is strained by +1.7% and −1.3% in the plane and +0.1% along its normal", "values": {"electron_barrier_eV": 1.42, "hole_barrier_eV": 1.78, "work_of_separation_J_per_m2": 4.47, "shortest_distance_across_A": 2.06, "interface_dipole_eV": -0.95}, "standard_errors": {}, "definitions": {"electron_barrier_eV": "The substrate's conduction edge less the Fermi level.", "hole_barrier_eV": "The Fermi level less the substrate's valence edge.", "work_of_separation_J_per_m2": "The energy to part the interface into two relaxed slabs, with the film still strained.", "shortest_distance_across_A": "The shortest distance between an atom of the substrate and one of the film.", "interface_dipole_eV": "How far joining raises the film's levels against the substrate's, from where a common vacuum level puts them."}, "search": ["the learned potential PET-MAD, with D3's dispersion, relaxed 48 placings of 3 pairs of endings, and has a work of separation of 4.76 J/m² for this one", "B₆P ends, before relaxing and in one cell of its face, in P, B₂ at 0.5 Å, B₂ at 1.0 Å, B₄ at 1.9 Å", "Ta₂Ni ends, before relaxing and in one cell of its face, in TaNi, Ta₂ at 0.6 Å, TaNi at 1.1 Å, TaNi at 2.5 Å"], "other_endings": ["in the same DFT with Ta₂Ni ending in Ta, Ta₂ at 0.4 Å, TaNi at 0.9 Å, TaNi at 2.3 Å, which ranks 0.25 J/m² behind: electron barrier 1.23 eV, hole barrier 1.97 eV, dipole −1.03 eV and work of separation 4.39 J/m², with a bare work function of 4.27 eV for Ta₂Ni and Ta–B nearest across (its joined cell's furthest atom, of P, moved 0.65 Å; less sure, for a field in a slab and states deep in a bare slab's gap)", "in the same DFT with Ta₂Ni ending in Ni, TaNi at 1.3 Å, Ta₂ at 1.8 Å, TaNi at 2.3 Å, which ranks 0.72 J/m² behind: electron barrier 1.39 eV, hole barrier 1.81 eV, dipole −1.13 eV and work of separation 3.95 J/m², with a bare work function of 4.33 eV for Ta₂Ni and Ni–B nearest across (its joined cell's furthest atom, of Ni, moved 1.25 Å; less sure, for states deep in a bare slab's gap and a rearranged joined cell)"], "bonding": "shortest distance across 2.06 Å (Ni–B, the film's atom first); contacts within 1.17 times their covalent radii and 0.7 Å of both atoms' shortest: Ni–B 5.2 per nm² at 2.06–2.15 Å, Ni–P 2.6 per nm² at 2.33–2.39 Å, Ta–B 15.6 per nm² at 2.38–2.95 Å, Ta–P 10.4 per nm² at 2.42–2.61 Å", "structure": {"cell_A": [[7.061, 4.905, 0.0], [-8.641, 4.905, 0.0], [0.0, 0.0, 43.2]], "symbols": "P B B B B B B B B B B B B P P B B B B B B B B B B B B P P B B B B B B B B B B B B P P B B B B B B B B B B B B P P B B B B B B B B B B B B P P B B B B B B B B B B B B P P B B B B B B B B B B B B P P B B B B B B B B B B B B P P B B B B B B B B B B B B P P B B B B B B B B B B B B P P B B B B B B B B B B B B P P B B B B B B B B B B B B P Ni Ta Ta Ta Ta Ni Ni Ta Ta Ta Ta Ni Ni Ta Ta Ta Ta Ni Ni Ta Ta Ta Ta Ni Ni Ta Ta Ta Ta Ni Ni Ta Ta Ta Ta Ni Ni Ta Ta Ta Ta Ni Ni Ta Ta Ta Ta Ni Ni Ta Ta Ta Ta Ni Ni Ta Ta Ta Ta Ni", "substrate_atoms": 168, "positions_from_the_learned_potential_A": [[-4.19, 4.36, 6.64], [0.15, 7.37, 7.43], [-1.21, 6.43, 7.49], [-1.39, 8.11, 7.84], [0.3, 5.68, 7.84], [1.25, 6.94, 8.71], [0.13, 8.56, 8.71], [-2.29, 6.82, 8.78], [-1.22, 5.28, 8.78], [0.27, 5.75, 9.62], [-1.33, 8.06, 9.62], [0.23, 7.43, 10.08], [-1.22, 6.42, 10.27], [-4.14, 4.39, 10.67], [1.23, 8.13, 11.56], [-1.68, 6.1, 11.93], [-3.15, 5.08, 12.14], [2.06, 6.76, 12.6], [-6.82, 4.47, 12.6], [-0.61, 5.7, 13.42], [-1.68, 7.24, 13.42], [1.11, 5.55, 13.54], [-1.23, 8.91, 13.54], [-6.8, 4.49, 14.35], [2.08, 6.78, 14.35], [-1.59, 6.17, 14.82], [-3.06, 5.15, 15.03], [1.09, 8.03, 15.4], [-0.6, 6.86, 16.3], [-3.51, 4.83, 16.67], [-4.98, 3.81, 16.87], [0.23, 5.49, 17.34], [-1.59, 8.11, 17.34], [-7.67, 4.44, 18.15], [1.72, 5.98, 18.15], [-5.95, 4.28, 18.28], [2.18, 7.64, 18.28], [-1.56, 8.12, 19.09], [0.25, 5.51, 19.09], [-3.41, 4.9, 19.56], [-4.89, 3.88, 19.76], [-0.73, 6.77, 20.12], [-2.4, 5.59, 21.03], [-5.33, 3.58, 21.41], [0.25, 7.46, 21.59], [-6.82, 4.24, 22.07], [1.83, 6.85, 22.05], [-4.28, 3.19, 22.92], [-5.31, 4.69, 22.92], [-0.75, 7.93, 22.97], [0.35, 6.36, 22.96], [1.82, 6.85, 23.77], [-6.81, 4.23, 23.82], [-5.28, 3.61, 24.35], [0.26, 7.47, 24.4], [-2.05, 5.88, 24.78], [-2.36, 9.26, 6.64], [-5.09, 7.37, 7.43], [-6.44, 6.43, 7.49], [2.02, 3.2, 7.84], [-4.93, 5.68, 7.84], [-3.98, 6.94, 8.71], [3.54, 3.65, 8.71], [1.12, 1.92, 8.78], [-6.46, 5.28, 8.78], [-4.96, 5.75, 9.62], [2.07, 3.15, 9.62], [-5.0, 7.43, 10.08], [2.18, 1.52, 10.27], [6.32, 4.39, 10.67], [-4.0, 8.13, 11.56], [-6.92, 6.1, 11.93], [-8.39, 5.08, 12.14], [-3.18, 6.76, 12.6], [3.65, 4.47, 12.6], [-5.85, 5.7, 13.42], [1.72, 2.34, 13.42], [-4.13, 5.55, 13.54], [2.18, 4.01, 13.54], [3.67, 4.49, 14.35], [-3.15, 6.78, 14.35], [-6.82, 6.17, 14.82], [-8.29, 5.15, 15.03], [-4.15, 8.03, 15.4], [-5.83, 6.86, 16.3], [-1.68, 9.74, 16.67], [-3.15, 8.72, 16.87], [-5.01, 5.49, 17.34], [1.82, 3.2, 17.34], [2.79, 4.44, 18.15], [-3.51, 5.98, 18.15], [4.51, 4.28, 18.28], [-3.06, 7.64, 18.28], [1.84, 3.22, 19.09], [-4.98, 5.51, 19.09], [-1.59, 9.81, 19.56], [-3.06, 8.78, 19.76], [-5.97, 6.76, 20.11], [0.98, 0.69, 21.03], [-3.5, 8.47, 21.4], [-4.97, 7.43, 21.57], [3.64, 4.2, 22.04], [-3.4, 6.84, 22.05], [-2.46, 8.11, 22.91], [5.12, 4.7, 22.92], [2.67, 2.95, 22.96], [-4.86, 6.32, 22.94], [-3.39, 6.86, 23.79], [3.65, 4.18, 23.74], [5.16, 3.6, 24.37], [-4.96, 7.43, 24.37], [0.8, 0.62, 24.84], [1.05, 4.36, 6.64], [-1.68, 2.47, 7.43], [4.03, 6.43, 7.49], [-3.22, 3.2, 7.84], [5.53, 5.68, 7.84], [-0.58, 2.04, 8.71], [-1.7, 3.65, 8.71], [2.94, 6.82, 8.78], [4.01, 5.28, 8.78], [5.5, 5.75, 9.62], [-3.16, 3.15, 9.62], [-1.59, 2.53, 10.08], [4.01, 6.42, 10.27], [1.09, 4.39, 10.67], [-0.6, 3.22, 11.56], [3.55, 6.1, 11.93], [2.08, 5.08, 12.14], [0.23, 1.86, 12.6], [-1.59, 4.47, 12.6], [4.62, 5.7, 13.42], [-3.51, 2.34, 13.42], [-0.72, 0.64, 13.54], [-3.06, 4.01, 13.54], [-1.56, 4.49, 14.35], [0.25, 1.87, 14.35], [3.65, 6.17, 14.82], [2.18, 5.15, 15.03], [-0.74, 3.12, 15.4], [-2.42, 1.95, 16.3], [1.72, 4.83, 16.67], [0.25, 3.81, 16.87], [5.46, 5.49, 17.34], [-3.41, 3.2, 17.34], [-2.44, 4.44, 18.15], [-0.1, 1.07, 18.15], [-0.72, 4.28, 18.28], [0.35, 2.74, 18.28], [-3.39, 3.22, 19.09], [5.49, 5.51, 19.09], [1.82, 4.9, 19.56], [0.35, 3.88, 19.76], [-2.56, 1.86, 20.13], [2.82, 5.59, 21.02], [-0.1, 3.57, 21.43], [-1.59, 2.55, 21.62], [-1.58, 4.23, 22.1], [-0.02, 1.94, 22.07], [0.97, 3.16, 22.93], [-0.05, 4.68, 22.92], [-2.58, 3.03, 23.01], [-1.52, 1.47, 23.02], [-0.01, 1.95, 23.78], [-1.53, 4.24, 23.86], [-0.0, 3.58, 24.44], [-1.54, 2.56, 24.46], [2.72, 5.46, 24.77], [-5.71, 5.89, 36.56], [-1.93, 4.03, 36.19], [0.51, 1.76, 35.92], [-4.88, 3.48, 35.86], [-3.36, 6.24, 35.55], [0.54, 4.28, 35.54], [-0.98, 2.87, 34.2], [-5.75, 5.9, 34.03], [-3.39, 3.76, 33.66], [-0.94, 5.38, 33.58], [0.63, 8.11, 33.26], [-3.33, 6.29, 33.02], [-4.87, 4.8, 31.83], [-0.97, 2.95, 31.63], [0.6, 5.68, 31.3], [-4.03, 2.42, 31.19], [-2.46, 5.15, 30.86], [0.65, 8.21, 30.66], [-0.09, 1.8, 29.47], [-4.84, 4.88, 29.23], [-2.48, 2.73, 28.96], [-0.07, 4.36, 28.88], [1.54, 7.06, 28.5], [-2.47, 5.26, 28.28], [-3.97, 3.78, 27.02], [-0.02, 1.89, 26.94], [-6.29, 4.49, 26.51], [-3.93, 6.35, 26.33], [-1.57, 4.06, 26.29], [1.63, 7.12, 25.88], [2.14, 5.89, 36.56], [-2.72, 8.94, 36.19], [-0.28, 6.67, 35.92], [2.97, 3.48, 35.86], [4.49, 6.24, 35.55], [-7.31, 4.28, 35.54], [-1.77, 7.77, 34.2], [2.1, 5.9, 34.03], [4.46, 3.76, 33.66], [-0.15, 0.47, 33.58], [1.42, 3.2, 33.26], [4.52, 6.29, 33.02], [2.98, 4.8, 31.83], [-1.76, 7.86, 31.63], [-7.25, 5.68, 31.3], [-4.82, 7.32, 31.19], [5.4, 5.13, 30.88], [1.44, 3.3, 30.66], [-0.9, 6.73, 29.45], [3.0, 4.87, 29.22], [-3.27, 7.59, 28.88], [-0.78, 9.23, 28.81], [2.32, 2.17, 28.49], [5.4, 5.22, 28.33], [3.82, 3.79, 27.0], [-0.82, 6.8, 26.83], [1.34, 4.56, 26.6], [4.12, 6.42, 26.52], [-2.32, 9.01, 26.35], [2.32, 2.15, 25.87]], "relaxed_positions_A": [[-4.19, 4.36, 6.64], [0.15, 7.37, 7.43], [-1.21, 6.43, 7.49], [-1.39, 8.11, 7.84], [0.3, 5.68, 7.84], [1.25, 6.94, 8.71], [0.13, 8.56, 8.71], [-2.29, 6.82, 8.78], [-1.22, 5.28, 8.78], [0.27, 5.75, 9.62], [-1.33, 8.06, 9.62], [0.23, 7.43, 10.08], [-1.22, 6.42, 10.27], [-4.14, 4.39, 10.67], [1.23, 8.13, 11.56], [-1.68, 6.1, 11.93], [-3.15, 5.08, 12.14], [2.06, 6.76, 12.6], [-6.82, 4.47, 12.6], [-0.61, 5.7, 13.42], [-1.68, 7.24, 13.42], [1.11, 5.55, 13.54], [-1.23, 8.91, 13.54], [-6.8, 4.49, 14.35], [2.08, 6.78, 14.35], [-1.59, 6.17, 14.82], [-3.06, 5.15, 15.03], [1.09, 8.03, 15.4], [-0.6, 6.86, 16.3], [-3.51, 4.83, 16.67], [-4.98, 3.81, 16.87], [0.23, 5.49, 17.34], [-1.59, 8.11, 17.34], [-7.67, 4.44, 18.15], [1.72, 5.98, 18.15], [-5.95, 4.28, 18.28], [2.18, 7.64, 18.28], [-1.56, 8.12, 19.09], [0.25, 5.51, 19.09], [-3.41, 4.9, 19.56], [-4.89, 3.88, 19.76], [-0.73, 6.76, 20.13], [-2.41, 5.59, 21.03], [-5.34, 3.57, 21.42], [0.24, 7.45, 21.61], [-6.83, 4.24, 22.09], [1.82, 6.84, 22.09], [-4.29, 3.19, 22.93], [-5.32, 4.68, 22.91], [-0.76, 7.93, 22.99], [0.33, 6.35, 22.98], [1.81, 6.84, 23.82], [-6.83, 4.23, 23.83], [-5.3, 3.61, 24.36], [0.23, 7.47, 24.43], [-2.07, 5.88, 24.83], [-2.36, 9.26, 6.64], [-5.09, 7.37, 7.43], [-6.44, 6.43, 7.49], [2.02, 3.2, 7.84], [-4.93, 5.68, 7.84], [-3.98, 6.94, 8.71], [3.54, 3.65, 8.71], [1.12, 1.92, 8.78], [-6.46, 5.28, 8.78], [-4.96, 5.75, 9.62], [2.07, 3.15, 9.62], [-5.0, 7.43, 10.08], [2.18, 1.52, 10.27], [6.32, 4.39, 10.67], [-4.0, 8.13, 11.56], [-6.92, 6.1, 11.93], [-8.39, 5.08, 12.14], [-3.18, 6.76, 12.6], [3.65, 4.47, 12.6], [-5.85, 5.7, 13.42], [1.72, 2.34, 13.42], [-4.13, 5.55, 13.54], [2.18, 4.01, 13.54], [3.67, 4.49, 14.35], [-3.15, 6.78, 14.35], [-6.82, 6.17, 14.82], [-8.29, 5.15, 15.03], [-4.15, 8.03, 15.4], [-5.83, 6.86, 16.3], [-1.68, 9.74, 16.67], [-3.15, 8.72, 16.87], [-5.01, 5.49, 17.34], [1.82, 3.2, 17.34], [2.79, 4.44, 18.15], [-3.51, 5.98, 18.15], [4.51, 4.28, 18.28], [-3.06, 7.64, 18.28], [1.84, 3.22, 19.09], [-4.98, 5.51, 19.09], [-1.59, 9.81, 19.56], [-3.06, 8.78, 19.76], [-5.98, 6.75, 20.12], [0.98, 0.69, 21.04], [-3.51, 8.47, 21.41], [-4.97, 7.43, 21.57], [3.63, 4.2, 22.06], [-3.41, 6.83, 22.05], [-2.47, 8.1, 22.91], [5.11, 4.69, 22.91], [2.67, 2.96, 22.96], [-4.87, 6.32, 22.94], [-3.39, 6.85, 23.8], [3.65, 4.18, 23.77], [5.16, 3.59, 24.39], [-4.96, 7.42, 24.38], [0.83, 0.65, 24.87], [1.05, 4.36, 6.64], [-1.68, 2.47, 7.43], [4.03, 6.43, 7.49], [-3.22, 3.2, 7.84], [5.53, 5.68, 7.84], [-0.58, 2.04, 8.71], [-1.7, 3.65, 8.71], [2.94, 6.82, 8.78], [4.01, 5.28, 8.78], [5.5, 5.75, 9.62], [-3.16, 3.15, 9.62], [-1.59, 2.53, 10.08], [4.01, 6.42, 10.27], [1.09, 4.39, 10.67], [-0.6, 3.22, 11.56], [3.55, 6.1, 11.93], [2.08, 5.08, 12.14], [0.23, 1.86, 12.6], [-1.59, 4.47, 12.6], [4.62, 5.7, 13.42], [-3.51, 2.34, 13.42], [-0.72, 0.64, 13.54], [-3.06, 4.01, 13.54], [-1.56, 4.49, 14.35], [0.25, 1.87, 14.35], [3.65, 6.17, 14.82], [2.18, 5.15, 15.03], [-0.74, 3.12, 15.4], [-2.42, 1.95, 16.3], [1.72, 4.83, 16.67], [0.25, 3.81, 16.87], [5.46, 5.49, 17.34], [-3.41, 3.2, 17.34], [-2.44, 4.44, 18.15], [-0.1, 1.07, 18.15], [-0.72, 4.28, 18.28], [0.35, 2.74, 18.28], [-3.39, 3.22, 19.09], [5.49, 5.51, 19.09], [1.82, 4.9, 19.56], [0.35, 3.88, 19.76], [-2.57, 1.86, 20.14], [2.81, 5.59, 21.04], [-0.11, 3.57, 21.43], [-1.6, 2.55, 21.62], [-1.59, 4.23, 22.11], [-0.03, 1.93, 22.08], [0.96, 3.16, 22.92], [-0.07, 4.68, 22.92], [-2.58, 3.03, 23.02], [-1.52, 1.46, 23.01], [-0.01, 1.96, 23.8], [-1.54, 4.24, 23.87], [0.01, 3.6, 24.44], [-1.56, 2.54, 24.47], [2.74, 5.45, 24.82], [-5.71, 5.84, 36.64], [-1.93, 3.98, 36.27], [0.51, 1.71, 36.0], [-4.88, 3.43, 35.93], [-3.36, 6.18, 35.62], [0.54, 4.22, 35.61], [-0.98, 2.81, 34.28], [-5.75, 5.85, 34.1], [-3.39, 3.71, 33.73], [-0.94, 5.33, 33.65], [0.64, 8.06, 33.33], [-3.33, 6.23, 33.09], [-4.87, 4.74, 31.9], [-0.97, 2.9, 31.7], [0.61, 5.63, 31.38], [-4.03, 2.37, 31.27], [-2.46, 5.09, 30.93], [0.66, 8.18, 30.71], [-0.08, 1.76, 29.53], [-4.82, 4.89, 29.27], [-2.48, 2.73, 29.01], [-0.05, 4.34, 28.91], [1.55, 7.05, 28.52], [-2.44, 5.27, 28.32], [-3.94, 3.8, 27.07], [-0.01, 1.85, 27.0], [-6.26, 4.52, 26.56], [-3.92, 6.38, 26.4], [-1.52, 4.05, 26.32], [1.65, 7.17, 25.93], [2.14, 5.84, 36.64], [-2.72, 8.89, 36.27], [-0.28, 6.61, 36.0], [2.97, 3.43, 35.93], [4.49, 6.18, 35.62], [-7.31, 4.22, 35.61], [-1.77, 7.72, 34.28], [2.1, 5.85, 34.1], [4.46, 3.71, 33.73], [-0.15, 0.42, 33.65], [1.43, 3.15, 33.33], [4.52, 6.23, 33.09], [2.98, 4.74, 31.9], [-1.76, 7.81, 31.7], [-7.25, 5.63, 31.38], [-4.82, 7.27, 31.27], [5.41, 5.09, 30.94], [1.44, 3.26, 30.72], [-0.89, 6.7, 29.52], [3.01, 4.88, 29.29], [-3.28, 7.61, 28.96], [-0.77, 9.2, 28.85], [2.34, 2.18, 28.54], [5.41, 5.22, 28.37], [3.84, 3.8, 27.03], [-0.81, 6.81, 26.87], [1.34, 4.57, 26.62], [4.1, 6.44, 26.58], [-2.28, 8.99, 26.38], [2.35, 2.17, 25.91]], "largest_force_eV_per_A": 0.038}, "notes_on_the_results": {"warnings": ["Alone, the slab of B₆P has states deep in its gap, as a face that isn't fully reconstructed does. Its bare levels, the dipole and the work may therefore be far from a real surface's, and so may the line-up where the crystals hardly bond."]}, "run_times": ["structure search with the learned potential PET-MAD and D3 (228 atoms): 825 s on 16 vCPUs (AMD EPYC).", "r²SCAN+rVV10 potentials and edges of a bulk crystal in our DFT code (14 atoms): 3 s on 16 vCPUs (AMD EPYC).", "HSE06 band edges of a bulk crystal in our DFT code (14 atoms): 8 s on 16 vCPUs (AMD EPYC).", "r²SCAN+rVV10 relaxation of a slab in our DFT code, 7 runs (60 to 228 atoms): 54 to 555 s each on 16 vCPUs (AMD EPYC, Intel Xeon).", "r²SCAN+rVV10 single point of a slab in our DFT code, 7 runs (60 to 228 atoms): 55 to 589 s each on 16 vCPUs (AMD EPYC, Intel Xeon)."]}